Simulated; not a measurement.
{"formula": "RaUSi2O8", "space_group": "Cmcm", "property": "effective masses", "method": {"name": "r²SCAN without spin–orbit coupling or phonons, as the bare bands' conductivity masses, averaged over each edge's carriers at 300 K", "program": "The DFT code and BoltzTraP2 26.3.1"}, "notes": ["A carrier's mass is the harmonic mean over directions.", "The distance to the next band is the least at one k-point, among the states within 0.1 eV of the edge.", "A density-of-states mass gives the effective density of states at 300 K, and can lie under the conductivity mass where a band isn't parabolic.", "Values are capped at 50 mₑ. A heavier mass is only rough, and the interpolation's noise can make it far too light.", "In reality an actinide's 5f bands are much changed by spin–orbit coupling and by correlation, which are left out, so the figures for any edge that is made of them are only a rough guide.", "Coordinates of k are in the reciprocal axes of the conventional cell.", "The remaining notes are on the crystal's structure and ground state.", "Nearly all the compounds of Ra from which the hull is built are copies of like elements' compounds, so a missing competing phase is likelier than usual.", "Where empty 5f levels set the gap, that in r²SCAN can be far narrower than a hybrid functional's, and we haven't tested it against measurement.", "With spin–orbit coupling a gap in r²SCAN is usually too narrow, so it needn't be nearer the real one than the gap without."], "caution": "Some of these results are doubtful; see the notes after them.", "structure": {"cell": {"a": 5.742, "b": 16.644, "c": 7.647}, "sites": [["Ra", "4c", 0, 0.2877, 0.25], ["U", "4c", 0, 0.6201, 0.25], ["Si", "8f", 0, 0.0945, 0.5403], ["O", "4a", 0, 0, 0], ["O", "4c", 0, 0.5117, 0.25], ["O", "4c", 0, 0.7303, 0.25], ["O", "4c", 0, 0.8931, 0.25], ["O", "16h", 0.229, 0.1382, 0.0385]], "relaxed_in": "r²SCAN", "starting_structure": "a guess, made by putting other elements into another crystal's structure, with its cell estimated from like compounds, by learned potentials and a fit to DFT's volumes"}, "values": {"electron_mass_mₑ": "over 50", "electron_masses_by_direction_mₑ": {"along c": "over 50", "along a": "over 50", "along b": "over 50"}, "electron_density_of_states_mass_mₑ": 26, "effective_density_of_conduction_states_at_300_K_per_cm3": 3.4e+21, "conduction_bottom_at": "Γ", "distance_to_the_next_conduction_band_eV": 0.0, "hole_mass_mₑ": 8.1, "hole_masses_by_direction_mₑ": {"along a": 3.7, "along c": 16, "along b": 26}, "hole_density_of_states_mass_mₑ": 13, "effective_density_of_valence_states_at_300_K_per_cm3": 1.2e+21, "valence_top_at": "zone-boundary point k = (0.5, 0.5, 0)", "distance_to_the_next_valence_band_eV": 0.0}, "ground_state": {"method": "r²SCAN", "program": "dft", "energy_above_hull_meV_per_atom": 0, "magnetic_order": "none"}, "notes_on_the_results": {"notes": ["Electrons, whose edge lies at Γ: 130 mₑ along c, 140 along a and 380 along b, with a harmonic mean of 170. Their density-of-states mass, with all bands and valleys, is 26.4 mₑ. At the edge's own wavevector, the next band lies 0.04 eV higher. Among the states within 0.1 eV of the edge, that vertical distance falls to zero.", "HSE06 puts the valence top at zone-boundary point k = (0.5, 0.5, 0.5), so the holes' masses may differ from these."], "on_the_method": {"known_error": "We have no test on bands as narrow as its electrons' and holes', whose masses depend strongly on the functional, and whose real carriers often hop as small polarons."}}, "run_times": {"this_property": ["r²SCAN single point with band energies, 5 runs (24 atoms, 24 k-points): from 12 s (bands at 34 k-points) to 2.8 min (bands at 320 k-points) on 16 vCPUs (Intel Xeon), summing to 5.3 min.", "BoltzTraP2, band interpolation and Boltzmann transport (24 atoms, 12 bands, 235 irreducible k-points): 5 s on 4 vCPUs (Intel Xeon).", "Together these used 85 vCPU-minutes."]}}